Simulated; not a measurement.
{"formula": "Mg5Rh6Te", "space_group": "Cmmm", "property": "plasma frequency and Fermi velocity", "method": {"name": "r²SCAN", "program": "The DFT code and BoltzTraP2 26.3.1", "known_error": "In our tests on 28 metals, its plasma frequencies missed the measured ones by 13% in the median and were mostly too high, most of all in the magnets Fe and FeSn, at 1.7 and 2.6 times the measured."}, "notes": ["BoltzTraP2 interpolated the bands from 204 irreducible k-points. The sums over the Fermi surface are at 300 K, without spin–orbit coupling. The plasma frequency is Drude's, unscreened. All electrons are taken to have one mean free path λ, which isn't calculated. Correlations that make electrons heavier are left out."], "structure": {"cell": {"a": 4.405, "b": 13.179, "c": 6.204}, "sites": [["Mg", "2a", 0, 0, 0], ["Mg", "4i", 0, 0.3327, 0], ["Mg", "4j", 0, 0.3262, 0.5], ["Rh", "4l", 0, 0.5, 0.2574], ["Rh", "8n", 0, 0.1627, 0.2525], ["Te", "2d", 0, 0, 0.5]], "relaxed_in": "r²SCAN", "starting_structure": "a guess, made by putting other elements into another crystal's structure, and relaxing or resizing it with learned potentials"}, "values": {"plasma_frequency_eV": 4.3, "rms_fermi_velocity_1e5_m_per_s": 6.66, "resistivity_times_mean_free_path_1e-16_ohm_m2": 19.1, "lowest_plasma_frequency_eV": 4.1, "highest_plasma_frequency_eV": 4.42, "resistivity_times_mean_free_path_along_best_axis_1e-16_ohm_m2": 17.2, "resistivity_times_mean_free_path_along_worst_axis_1e-16_ohm_m2": 22.0}, "ground_state": {"method": "r²SCAN", "program": "dft", "energy_above_hull_meV_per_atom": 0, "magnetic_order": "none"}, "notes_on_the_results": {"notes": ["The plasma frequency is 4.42 eV along c, 4.36 along a and 4.10 along b, with a root mean square of 4.30. On their own k-mesh, these sums have 0.24 states per eV and atom at the Fermi level.", "The resistivity times λ is 17.2 × 10⁻¹⁶ Ω m² along c, 18.6 along a and 22.0 along b, with a harmonic mean of 19.1."]}, "run_times": {"this_property": ["r²SCAN single point with band energies, 3 runs (12 atoms, 270 k-points): from 9 s (bands at 88 k-points) to 18 s (bands at 320 k-points) on 16 vCPUs (AMD EPYC), summing to 41 s.", "BoltzTraP2, band interpolation and Boltzmann transport, 2 runs (12 atoms, 5 bands): 6 s (204 irreducible k-points) and 7 s (88 irreducible k-points) on 4 vCPUs (AMD EPYC).", "Together these used 12 vCPU-minutes."]}}